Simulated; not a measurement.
{"reaction": "CoCp(CO) + Si(OH)(CH3)(OSiH3)2 → CoH(OSi(CH3)(OSiH3)2)Cp(CO)", "site": "Si(OH)(CH3)(OSiH3)2 stands for a silanol beside a methyl. The surface is a low-k SiOCH.", "fragment": "CoCp(CO) is a fragment of the precursor CoCp(CO)2, and the cost of making it is left out.", "what": "Oxidative addition. It breaks H–O, and makes Co–H and Co–O.", "abbreviations": {"Cp": "cyclopentadienyl, C5H5"}, "about": "In area-selective deposition, unwanted growth often starts at a few sites or flaws of the surface that should stay bare. This is one first reaction at such a site, of a precursor, a fragment of one, an inhibitor, a co-reactant or a by-product. The second reactant is a small molecule that stands for one site of a surface, and its other groups only cap the bonds that would go on into the solid. It's free in the gas, so it lacks the solid's stiffness, crowding and neighbouring sites, and a cap that bends round and binds can set a value or a trend. Each molecule is taken as a monomer, though some dimerise, as many of Al's do. The entropies and rates are those of two free molecules, so they don't give a chance of sticking to a surface. The reaction was listed by rule, so the same pair may react faster in another way, and its molecules may never have been made. A complex may be held by a cap, and needn't be the lowest. Formulas show which atoms were joined at the start, and no multiple bonds.", "method": {"program": "PySCF 2.15.1, in Gaussian basis sets with density fitting. Elements beyond Kr have scalar-relativistic core potentials, and lighter ones no relativity.", "search": "The learned potential OrbMol-v2 searched each molecule's shapes, conformers and spins. It sought the path from random guesses with the bonds half made, and by drawing the free molecules together, and followed each saddle down on both sides. Isomers of one complex are taken to interconvert freely.", "structures": "The lowest few forms of each molecule and the lowest path's saddles were relaxed in ωB97X-D3(BJ), in def2-TZVP with def2-SVP on C and H. So were that path's intermediates, and the reactants' complex and the deepest one where the potential binds them by over 34 kJ/mol, in one whole spin. That functional also gave the harmonic vibrations (by finite differences), the dipoles, the Mayer bond orders and the Hirshfeld charges, whose free atoms are spherical, spin-restricted Hartree–Fock ones.", "energies": "Single points on those structures in def2-TZVPD, with no counterpoise correction. ωB97M-V is the main method, and each molecule has the spin that is lowest in it. Open shells are unrestricted, and so is a singlet saddle, pair's complex or molecule with a partly filled d shell, where ωB97X-D3(BJ) finds that lower. Those states were tested for stability only in that functional, from which the others start. The d⁰ molecules of Cr, Ru and Os were tested too, unless a doubt says otherwise, but are taken as open shells only where all four functionals prefer that by 8 kJ/mol or more, since exact exchange favours it. Other singlet molecules are restricted and untested. r²SCAN has no exact exchange, and usually puts barriers too low. Spin–orbit coupling is left out, but for the levels of free O, OH and halogen atoms, which are from separate first-order PBE0 runs in our DFT code.", "thermal_terms": "Ideal gases at 1 bar, of rigid rotors with unscaled harmonic vibrations, each in one conformer. The entropy of modes under about 100 cm⁻¹ is damped by Grimme's formula. All the methods share these terms.", "rates": "Transition-state theory from the free reactants over each saddle, with Eckart's tunnelling. That is in series with their meeting, as hard spheres 5 Å across, and with the products' parting, by detailed balance with such a meeting (or for a single product, with its falling apart at kT/h). They're forward rates, in the limit of high pressure, with any complex in a steady state. An error of 10 kJ/mol changes one eightfold at 300 °C. The shared entropies' error can be tenfold too, and isn't in the spread."}, "known_errors": ["Against measurements on small molecules, ωB97M-V missed three of our five marks. Its reaction enthalpies are off by 7 kJ/mol on average (8%) in 27 cases with no transition metal, which passed, and by 20 (24%) in 14 with one, which missed. Its 16 rates of abstraction are off threefold on average, which passed. Its 12 other rates are off twentyfold, and their changes between like cases by 106%, which missed. The worst are its only two of transition metals: Ti(NMe2)4 with NH3 is ten million times too slow, for no known reason, and Fe(CO)4 with H2, which changes spin, 20,000 times too fast. Its 20 activation energies are off by 7 kJ/mol (42%), which missed. In that order CCSD(T), which lacks that Ti case, is off by 6%, 16%, elevenfold, eightfold and 21%. Four more cases have no calculated rate. Nearly all the rates are of silanes and germanes, and none is of Mo, W, Ru, Rh or Ir, nor of an exchange between centres, a silylation, an addition to an oxo or a transfer of O.", "In 47 random cases with a rate, most of them small, a separate search from other random starts gave one over ten times higher in 1 (2%), by 300,000 times, and over ten times lower in 2.", "DFT refines only the potential's lowest saddle for a stage, unless that fails. ", "No site's model was checked against a measurement on a surface. So a small difference between two sites may be chance."], "molecules": {"CoCp(CO)": {"spin": "triplet", "charges_e": ["Co +0.15"], "dipole_D": 1.0, "symmetry_number": 1}, "Si(OH)(CH3)(OSiH3)2": {"spin": "singlet", "reacting_bonds": ["H–O 0.96 Å, order 0.93"], "dipole_D": 0.54, "symmetry_number": 1}, "CoH(OSi(CH3)(OSiH3)2)Cp(CO)": {"spin": "singlet", "reacting_bonds": ["Co–H 1.44 Å, order 0.82", "Co–O 1.88 Å, order 0.75"], "charges_e": ["Co +0.13"], "dipole_D": 4.81, "symmetry_number": 1}}, "the_parted_bond_in_the_product": "H–O 2.39 Å, order 0.00", "reaction_enthalpy_at_298_K_kJ_mol": {"ωB97M-V": 10.9, "PW6B95-D3(BJ)": 20.6, "PBE0-D3(BJ)": 26.5, "r²SCAN-D4": -31.6, "range": "58.1 kJ/mol, 259% of their mean size", "signs": "differ"}, "of_which_zero_point_kJ_mol": 4.5, "reaction_entropy_at_298_K_J_mol_K": -225.4, "ωB97M-V_reaction_free_energy_at_1_bar_kJ_mol": {"100 °C": 95.5, "200 °C": 118.8, "300 °C": 142.1, "400 °C": 165.3}, "paths": [{"whole_spin": "singlet", "tries": 336, "path": "The lowest found. A lower one may exist.", "stages": [{"saddle_between": "the reactants' complex and the product, by descents on the potential, whose saddle is like this one", "imaginary_mode_cm-1": "1218i", "enthalpy_over_the_free_reactants_at_298_K_kJ_mol": {"ωB97M-V": 81.4, "PW6B95-D3(BJ)": 83.8, "PBE0-D3(BJ)": 85.2, "r²SCAN-D4": 26.2, "range": "59.0 kJ/mol, 85% of their mean size", "signs": "agree"}, "of_which_zero_point_kJ_mol": -0.9, "entropy_at_298_K_J_mol_K": -227.8, "parting": ["H–O 1.40 Å, order 0.25"], "forming": ["Co–H 1.47 Å, order 0.62", "Co–O 1.92 Å, order 0.55"], "charge_on_the_first_reactants_atoms_e": 0.21, "structure_Å": "Co 0.00 0.00 0.00; C -0.34 -0.48 2.05; H -1.09 -0.02 2.68; C -0.49 -1.64 1.26; H -1.39 -2.23 1.16; C 0.74 -1.86 0.55; H 0.92 -2.66 -0.17; C 1.67 -0.86 0.93; H 2.70 -0.76 0.57; C 0.99 0.04 1.80; H 1.41 0.93 2.25; C -0.25 1.74 -0.11; O -0.33 2.88 -0.09; C -2.54 -0.78 -3.86; H -1.74 -0.73 -4.61; H -2.75 -1.84 -3.65; H -3.44 -0.32 -4.29; Si -2.03 0.10 -2.32; O -0.69 -0.58 -1.70; H 0.49 0.09 -1.38; O -3.28 0.04 -1.26; Si -3.76 0.37 0.27; H -3.03 1.53 0.84; H -5.21 0.68 0.24; H -3.54 -0.81 1.15; O -1.74 1.69 -2.63; Si -2.68 3.03 -2.69; H -3.39 3.24 -1.41; H -1.81 4.20 -2.97; H -3.69 2.90 -3.78"}]}, {"whole_spin": "triplet", "tries": 336, "path": "The lowest found. A lower one may exist.", "stages": [{"saddle_between": "the reactants' complex and the product, by descents on the potential, whose saddle is like this one", "imaginary_mode_cm-1": "948i", "enthalpy_over_the_free_reactants_at_298_K_kJ_mol": {"ωB97M-V": 112.7, "PW6B95-D3(BJ)": 114.1, "PBE0-D3(BJ)": 113.8, "r²SCAN-D4": 88.3, "range": "25.8 kJ/mol, 24% of their mean size", "signs": "agree"}, "of_which_zero_point_kJ_mol": -9.8, "entropy_at_298_K_J_mol_K": -188.5, "parting": ["H–O 1.57 Å, order 0.13"], "forming": ["Co–H 1.47 Å, order 0.66", "Co–O 1.94 Å, order 0.59"], "charge_on_the_first_reactants_atoms_e": 0.26, "spin_on_them": 2.03, "structure_Å": "Co 0.00 0.00 0.00; C -0.28 -0.77 2.06; H -0.92 -0.27 2.79; C -0.69 -1.77 1.14; H -1.69 -2.19 1.05; C 0.46 -2.16 0.38; H 0.47 -2.91 -0.41; C 1.56 -1.41 0.82; H 2.58 -1.45 0.44; C 1.10 -0.51 1.84; H 1.72 0.20 2.39; C -1.48 1.20 0.03; O -2.32 1.95 0.15; C 2.75 -1.20 -2.80; H 2.59 -2.00 -2.05; H 2.06 -1.38 -3.64; H 3.78 -1.28 -3.18; Si 2.45 0.47 -2.06; O 0.94 0.70 -1.55; H 0.68 1.30 -0.12; O 2.76 1.62 -3.20; Si 1.92 2.98 -3.57; H 1.69 3.80 -2.35; H 2.73 3.76 -4.53; H 0.61 2.65 -4.18; O 3.53 0.68 -0.83; Si 3.82 1.85 0.27; H 2.60 2.68 0.49; H 4.20 1.21 1.55; H 4.92 2.73 -0.18"}], "lowest_complexes_found": [{"what": "the reactants' complex", "enthalpy_over_the_free_reactants_at_298_K_kJ_mol": {"ωB97M-V": -44.3, "PW6B95-D3(BJ)": -45.0, "PBE0-D3(BJ)": -41.1, "r²SCAN-D4": -44.2, "range": "3.9 kJ/mol, 9% of their mean size", "signs": "agree"}, "entropy_at_298_K_J_mol_K": -191.8, "parting": ["H–O 0.96 Å, order 0.91"], "forming": ["Co–H 2.89 Å, order 0.00", "Co–O 2.35 Å, order 0.17"], "other_bonds_between_the_two": ["Co–Si 2.98 Å, order 0.16", "Co–H 1.93 Å, order 0.16"], "charge_on_the_first_reactants_atoms_e": -0.15, "spin_on_them": 1.92}]}], "rates": {"whole_spin": "singlet", "°C": [100, 200, 300, 400], "log10_rate_constant_cm3_per_molecule_and_s": {"ωB97M-V": [-29.3, -26.9, -25.4, -24.2], "PW6B95-D3(BJ)": [-29.6, -27.2, -25.6, -24.4], "PBE0-D3(BJ)": [-29.8, -27.4, -25.7, -24.5], "r²SCAN-D4": [-21.6, -20.9, -20.3, -19.9], "range": [8.2, 6.5, 5.4, 4.6]}, "ωB97M-V_log10_chance_per_collision": [-19.7, -17.4, -15.9, -14.7], "ωB97M-V_limited_at_300_°C_by": "a saddle", "ωB97M-V_tunnelling_factor_at_the_highest_saddle": [3.0, 1.9, 1.5, 1.4]}, "doubts": ["Some of these results are doubtful; see the notes after them."], "notes_on_the_results": {"doubts": ["The rate is the singlet path's, which the reactants in their lowest spins can reach only by a change of spin. That crossing wasn't calculated, and can make it far slower.", "The triplet path, which the reactants enter with no crossing, gives a log10 rate constant of -26.4 at 300 °C in ωB97M-V, which is what would remain if they never crossed on the way in."]}, "run_times": ["search over shapes, conformers and spins, with the learned potential OrbMol-v2, 2 runs (13 to 17 atoms): 54 to 109 s each on 4 vCPUs (AMD EPYC).", "ωB97X-D3(BJ) relaxations and vibrations, and single points in four functionals, in PySCF, 2 runs (13 to 17 atoms): 1,400 to 1,464 s each on 8 vCPUs (AMD EPYC).", "search over shapes, conformers and spins, with the learned potential OrbMol-v2 (30 atoms): 300 s on 16 vCPUs (Intel Xeon).", "ωB97X-D3(BJ) relaxations and vibrations, and single points in four functionals, in PySCF (30 atoms): 6,703 s on 32 vCPUs (AMD EPYC).", "search for a reaction's path, with the learned potential OrbMol-v2, 6 runs (30 atoms): 1,041 to 1,558 s each on 16 vCPUs (AMD EPYC).", "ωB97X-D3(BJ) saddle search and vibrations, and single points in four functionals, in PySCF, 2 runs (30 atoms): 3,931 to 7,319 s each on 32 vCPUs (AMD EPYC, Intel Xeon).", "ωB97X-D3(BJ) relaxation of a complex, its vibrations, and single points in four functionals, in PySCF (30 atoms): 13,509 s on 32 vCPUs (AMD EPYC)."]}